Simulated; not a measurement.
{"formula": "Ca2AgGe3", "space_group": "Fddd", "property": "plasma frequency and Fermi velocity", "method": {"name": "r²SCAN", "program": "The DFT code and BoltzTraP2 26.3.1", "known_error": "In our tests on 28 metals, its plasma frequencies missed the measured ones by 13% in the median and were mostly too high, most of all in the magnets Fe and FeSn, at 1.7 and 2.6 times the measured."}, "notes": ["BoltzTraP2 interpolated the bands from 200 irreducible k-points. The sums over the Fermi surface are at 300 K, without spin–orbit coupling. The plasma frequency is Drude's, unscreened. All electrons are taken to have one mean free path λ, which isn't calculated. Correlations that make electrons heavier are left out."], "caution": "The crystal's structure or ground state is in some doubt; see the notes after the results.", "values": {"plasma_frequency_eV": 1.42, "rms_fermi_velocity_1e5_m_per_s": 3.06, "resistivity_times_mean_free_path_1e-16_ohm_m2": 80.2, "lowest_plasma_frequency_eV": 1.28, "highest_plasma_frequency_eV": 1.52, "resistivity_times_mean_free_path_along_best_axis_1e-16_ohm_m2": 74.1, "resistivity_times_mean_free_path_along_worst_axis_1e-16_ohm_m2": 90.5}, "structure": {"origin_choice": 2, "cell": {"a": 8.55, "b": 14.81, "c": 17.221}, "sites": [["Ca", "16g", 0.125, 0.125, 0.002], ["Ca", "16g", 0.125, 0.125, 0.4995], ["Ag", "16f", 0.125, 0.2914, 0.125], ["Ge", "16f", 0.125, 0.4606, 0.125], ["Ge", "32h", 0.1196, 0.2933, 0.885]], "relaxed_in": "r²SCAN", "starting_structure": "a guess, made by putting other elements into another crystal's structure, and relaxing or resizing it with learned potentials"}, "ground_state": {"method": "r²SCAN", "program": "dft", "energy_above_hull_meV_per_atom": 2, "magnetic_order": "none"}, "notes_on_the_results": {"notes": ["The plasma frequency is 1.52 eV along b, 1.43 along a and 1.28 along c, with a root mean square of 1.42. On their own k-mesh, these sums have 0.19 states per eV and atom at the Fermi level.", "The resistivity times λ is 74.1 × 10⁻¹⁶ Ω m² along b, 77.9 along a and 90.5 along c, with a harmonic mean of 80.2.", "The remaining notes are on the crystal's structure and ground state.", "Learned potentials relaxed some other structures of this formula and put them higher, and DFT didn't calculate them, so one may still be lower."]}, "run_times": {"this_property": ["r²SCAN single point with band energies, 5 runs (24 atoms, 96 k-points): from 18 s (bands at 37 k-points) to 67 s (bands at 320 k-points) on 16 vCPUs (AMD EPYC), summing to 3.5 min.", "BoltzTraP2, band interpolation and Boltzmann transport, 3 runs (24 atoms, 8 bands): from 2 s (200 irreducible k-points) to 3 s (95 irreducible k-points) on 4 vCPUs (Intel Xeon), summing to 8 s.", "Together these used 57 vCPU-minutes."]}}